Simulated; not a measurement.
{"material": "P-3m1 CaZn₂P₂(0001) on I-42d CaGeN₂(110)", "family": "junctions of semiconductors and insulators", "design": {"substrate": "CaGeN2", "film": "CaZn2P2", "fit": 1}, "method": "One abrupt interface between two stoichiometric slabs in vacuum, at 0 K, with the film strained to the substrate. Indices are on the axes of each space group's standard setting. Each crystal was relaxed beforehand in r²SCAN+rVV10 in VASP. The learned potential PET-MAD ranked its faces and endings, and with D3 chose the arrangement, and but for magnetic metals and some other magnets set the film's thinning and inner displacements and each slab's far face, which DFT holds as they are. r²SCAN+rVV10 in our DFT code (PAW, 480 eV, dipole correction) relaxed up to 6 Å on each side of the interface, and the same atoms of each slab alone, for up to three pairs of endings. The values are those of the pair with the highest work of separation less the cost of its two cuts, which is the potential's less what the bare slabs gain in DFT. Band edges are those of the unstrained bulk crystals in HSE06, plus any spin–orbit shift from r²SCAN in VASP, lined up by the atoms' potentials in each slab's middle, and followed to the interface along any field there.", "check_against_measurements": {"summary": "The valence offsets were compared with published measurements on 103 pairs, whatever face was measured, and the conduction offsets on 40, many of them derived from measured gaps. They were 0.91 and 0.93 eV off (root mean square). Half of the valence offsets were within 0.38 eV, but 19 missed by over 1 eV, and the worst by 3.9 eV. Sorted afterwards, those with a face that is said to be made neutral by a partly filled plane, or with a warning of a field, did no better than predicting no change, and those with a gap of over 6 eV were about 1.2 eV off. The work and the dipole are unchecked. About a fifth of the library was added after this comparison: most of its magnets, ordered alloys and semimetals, every crystal of over 24 atoms, and those with Pr, Nd or a noble gas.", "properties": {"valence offset": {"bar": "missed, with a mean error in a change of 0.92 eV, against a bar of 0.35 and 1.76 for predicting no change", "least_change_taken_as_resolved": "0.95 eV"}, "conduction offset": {"bar": "missed, with a mean error in a change of 0.70 eV, against a bar of 0.35 and 1.42 for predicting no change", "least_change_taken_as_resolved": "0.95 eV"}}}, "warnings": ["Nothing tests how far the two crystals would react in time, or whether this interface could be grown. Other faces, endings or oxygen contents can give very different values."], "substrate": {"formula": "CaGeN2", "space_group": "I-42d", "lattice_lengths_A": [5.435, 5.435, 7.067], "face": "(110)", "cells_in_the_ending": 1, "outer_planes_before_relaxing": "N, CaGe at 0.3 Å, N at 0.6 Å, N at 1.9 Å", "on_the_relaxed_bare_face": "each element's outermost atom lies at a depth of 0.0 Å for N, 0.1 Å for Ca and 0.6 Å for Ge", "hse06_gap_eV": 4.01, "r2scan_rvv10_gap_without_spin_orbit_coupling_eV": 3.28, "spin_orbit_coupling_included": true, "bare_ionisation_energy_eV": 5.05, "bare_electron_affinity_eV": 1.04}, "film": {"formula": "CaZn2P2", "space_group": "P-3m1", "lattice_lengths_A": [4.004, 4.004, 6.79], "face": "(0001)", "cells_in_the_ending": 1, "outer_planes_before_relaxing": "Zn, P at 0.7 Å, Ca at 2.5 Å", "on_the_relaxed_bare_face": "each element's outermost atom lies at a depth of 0.0 Å for Zn, 0.4 Å for P and 2.3 Å for Ca", "note": "The lattice lengths are the unstrained crystal's, and the bare levels the strained film's.", "hse06_gap_eV": 1.5, "r2scan_rvv10_gap_without_spin_orbit_coupling_eV": 1.08, "spin_orbit_coupling_included": true, "bare_ionisation_energy_eV": 4.79, "bare_electron_affinity_eV": 3.3}, "fit": "4 cells of CaZn₂P₂(0001) on 2 of CaGeN₂(110), with [1-100] along [001], in 54.3 Å² and 160 atoms; the film is strained by +1.9% and −4.0% in the plane and +0.8% along its normal", "values": {"valence_offset_eV": 1.22, "conduction_offset_eV": -1.3, "work_of_separation_J_per_m2": 1.17, "shortest_distance_across_A": 1.97, "interface_dipole_eV": 0.96, "alignment": "straddling (type I), with the lower conduction edge in CaZn₂P₂ and the higher valence edge in CaZn₂P₂"}, "standard_errors": {}, "definitions": {"valence_offset_eV": "The film's valence edge less the substrate's.", "conduction_offset_eV": "The film's conduction edge less the substrate's.", "work_of_separation_J_per_m2": "The energy to part the interface into two relaxed slabs, with the film still strained.", "shortest_distance_across_A": "The shortest distance between an atom of the substrate and one of the film.", "interface_dipole_eV": "How far joining raises the film's levels against the substrate's, from where a common vacuum level puts them."}, "search": ["the learned potential PET-MAD, with D3's dispersion, relaxed 32 placings, and has a work of separation of 1.28 J/m² for this one", "CaGeN₂ ends, before relaxing and in one cell of its face, in N, CaGe at 0.3 Å, N at 0.6 Å, N at 1.9 Å", "CaZn₂P₂ ends, before relaxing and in one cell of its face, in Zn, P at 0.7 Å, Ca at 2.5 Å"], "other_endings": [], "bonding": "shortest distance across 1.97 Å (Zn–N, the film's atom first); contacts within 1.17 times their covalent radii and 0.7 Å of both atoms' shortest: Zn–N 5.5 per nm² at 1.97–2.16 Å, P–Ge 1.8 per nm² at 2.58 Å, P–Ca 3.7 per nm² at 2.94–3.08 Å, Zn–Ca 1.8 per nm² at 3.04 Å", "structure": {"cell_A": [[4.783, 5.202, 0.0], [-5.659, 5.202, 0.0], [0.0, 0.0, 60.48]], "symbols": "N Ca Ge N N Ca Ge N N Ca Ge N N Ca Ge N N Ca Ge N N Ca Ge N N Ca Ge N N Ca Ge N N Ca Ge N N Ca Ge N N Ca Ge N N Ca Ge N N Ca Ge N N Ca Ge N N Ca Ge N N Ca Ge N N Ca Ge N N Ca Ge N N Ca Ge N N Ca Ge N Zn P Ca P Zn Zn P Ca P Zn Zn P Ca P Zn Zn P Ca P Zn Zn P Ca P Zn Zn P Ca P Zn Zn P Ca P Zn Zn P Ca P Zn Zn P Ca P Zn Zn P Ca P Zn Zn P Ca P Zn Zn P Ca P Zn Zn P Ca P Zn Zn P Ca P Zn Zn P Ca P Zn Zn P Ca P Zn", "substrate_atoms": 80, "positions_from_the_learned_potential_A": [[4.01, 5.14, 7.74], [-0.34, 2.44, 7.87], [-2.82, 5.35, 8.38], [-3.8, 6.9, 8.47], [1.84, 4.33, 9.78], [-5.53, 5.26, 9.97], [2.38, 2.59, 10.03], [-1.48, 7.37, 10.27], [1.56, 2.14, 11.63], [-2.99, 5.22, 11.96], [-0.22, 2.61, 11.9], [-1.24, 9.55, 12.22], [-1.03, 6.95, 13.53], [2.39, 2.6, 13.83], [-0.0, 0.0, 13.83], [1.35, 4.76, 14.13], [3.96, 4.76, 15.45], [-0.22, 2.6, 15.75], [-3.05, 5.2, 15.75], [-3.64, 6.95, 16.06], [1.8, 4.35, 17.37], [-0.0, 0.0, 17.67], [2.39, 2.6, 17.67], [-1.48, 7.36, 17.98], [1.57, 2.16, 19.29], [-3.05, 5.2, 19.6], [-0.22, 2.6, 19.6], [-1.25, 9.55, 19.9], [-1.08, 6.92, 21.18], [2.4, 2.62, 21.47], [4.76, 5.22, 21.53], [1.35, 4.79, 21.78], [3.92, 4.82, 23.14], [-0.01, 2.7, 23.45], [-3.02, 5.19, 23.42], [-3.52, 6.92, 23.72], [1.51, 4.22, 24.9], [-0.9, 10.33, 25.46], [-3.18, 7.88, 25.28], [-1.39, 7.95, 25.56], [-1.21, 5.14, 7.74], [-0.78, 7.64, 7.87], [2.4, 5.35, 8.38], [1.42, 6.9, 8.47], [-3.39, 4.33, 9.78], [-0.31, 5.26, 9.97], [1.94, 7.8, 10.03], [-1.04, 2.17, 10.27], [1.13, 7.34, 11.63], [2.23, 5.22, 11.96], [-0.66, 7.81, 11.9], [-0.8, 4.35, 12.22], [-0.59, 1.74, 13.53], [-2.83, 2.6, 13.83], [-0.44, 5.2, 13.83], [-3.87, 4.76, 14.13], [-1.26, 4.76, 15.45], [-0.66, 7.8, 15.75], [2.17, 5.2, 15.75], [1.58, 6.95, 16.06], [-3.42, 4.35, 17.37], [-0.44, 5.2, 17.67], [-2.83, 2.6, 17.67], [-1.04, 2.16, 17.98], [1.13, 7.36, 19.29], [2.17, 5.2, 19.6], [-0.66, 7.8, 19.6], [-0.81, 4.35, 19.9], [-0.55, 1.77, 21.22], [-2.78, 2.57, 21.53], [-0.44, 5.2, 21.5], [-3.92, 4.67, 21.88], [-1.26, 4.71, 23.1], [-0.69, 7.91, 23.36], [2.13, 5.16, 23.43], [1.42, 6.88, 23.74], [-3.27, 4.34, 25.14], [-0.5, 5.35, 25.36], [-2.61, 2.64, 25.07], [-0.97, 2.17, 25.5], [-0.4, 4.28, 52.74], [0.18, 2.09, 52.36], [1.79, 3.84, 50.44], [-0.43, 4.25, 48.66], [0.16, 2.05, 47.94], [-0.42, 4.27, 46.14], [0.18, 2.08, 45.42], [1.77, 3.81, 43.62], [-0.44, 4.25, 41.82], [0.16, 2.05, 41.1], [-0.42, 4.27, 39.3], [0.18, 2.08, 38.58], [1.77, 3.81, 36.78], [-0.44, 4.25, 34.98], [0.16, 2.05, 34.26], [-0.42, 4.27, 32.46], [0.19, 2.06, 31.74], [1.71, 3.74, 29.89], [-0.67, 4.42, 28.16], [-0.32, 2.26, 27.35], [-3.23, 6.89, 52.74], [-2.65, 4.69, 52.36], [-1.04, 6.44, 50.44], [-3.26, 6.85, 48.66], [-2.67, 4.65, 47.94], [-3.25, 6.87, 46.14], [-2.65, 4.68, 45.42], [-1.06, 6.41, 43.62], [-3.27, 6.85, 41.82], [-2.67, 4.65, 41.1], [-3.25, 6.87, 39.3], [-2.65, 4.68, 38.58], [-1.06, 6.41, 36.78], [-3.27, 6.85, 34.98], [-2.67, 4.65, 34.26], [-3.25, 6.87, 32.46], [-2.66, 4.69, 31.75], [-1.08, 6.45, 30.01], [-3.64, 6.95, 27.6], [-2.95, 4.72, 27.25], [0.57, 8.19, 52.74], [1.16, 5.99, 52.36], [-2.01, 2.54, 50.44], [0.54, 8.15, 48.66], [1.13, 5.95, 47.94], [0.56, 8.18, 46.14], [1.15, 5.98, 45.42], [-2.03, 2.51, 43.62], [0.54, 8.15, 41.82], [1.13, 5.95, 41.1], [0.56, 8.18, 39.3], [1.15, 5.98, 38.58], [-2.03, 2.51, 36.78], [0.54, 8.15, 34.98], [1.13, 5.95, 34.26], [0.56, 8.18, 32.46], [1.15, 5.96, 31.75], [-2.01, 2.5, 30.0], [0.62, 8.07, 28.22], [1.21, 5.87, 27.84], [3.4, 5.59, 52.74], [-1.67, 8.59, 52.36], [-4.84, 5.14, 50.44], [3.37, 5.55, 48.66], [-1.7, 8.56, 47.94], [3.39, 5.57, 46.14], [-1.68, 8.58, 45.42], [-4.86, 5.11, 43.62], [3.37, 5.55, 41.82], [-1.7, 8.56, 41.1], [3.39, 5.57, 39.3], [-1.68, 8.58, 38.58], [-4.86, 5.11, 36.78], [3.37, 5.55, 34.98], [-1.7, 8.56, 34.26], [3.39, 5.57, 32.46], [-1.69, 8.59, 31.75], [-4.89, 5.06, 29.89], [3.38, 5.39, 28.22], [-1.57, 8.32, 27.5]], "relaxed_positions_A": [[4.01, 5.14, 7.74], [-0.34, 2.44, 7.87], [-2.82, 5.35, 8.38], [-3.8, 6.9, 8.47], [1.84, 4.33, 9.78], [-5.53, 5.26, 9.97], [2.38, 2.59, 10.03], [-1.48, 7.37, 10.27], [1.56, 2.14, 11.63], [-2.99, 5.22, 11.96], [-0.22, 2.61, 11.9], [-1.24, 9.55, 12.22], [-1.03, 6.95, 13.53], [2.39, 2.6, 13.83], [0.0, 0.0, 13.83], [1.35, 4.76, 14.13], [3.96, 4.76, 15.45], [-0.22, 2.6, 15.75], [-3.05, 5.2, 15.75], [-3.64, 6.95, 16.06], [1.8, 4.35, 17.37], [0.0, 0.0, 17.67], [2.39, 2.6, 17.67], [-1.48, 7.36, 17.98], [1.57, 2.16, 19.29], [-3.05, 5.2, 19.6], [-0.22, 2.6, 19.6], [-1.25, 9.55, 19.9], [-1.09, 6.93, 21.18], [2.4, 2.62, 21.48], [4.76, 5.21, 21.53], [1.35, 4.79, 21.78], [3.92, 4.8, 23.14], [-0.01, 2.71, 23.45], [-3.02, 5.19, 23.43], [-3.54, 6.92, 23.72], [1.51, 4.22, 24.9], [-0.89, 10.33, 25.46], [-3.18, 7.89, 25.27], [-1.39, 7.95, 25.55], [-1.21, 5.14, 7.74], [-0.78, 7.64, 7.87], [2.4, 5.35, 8.38], [1.42, 6.9, 8.47], [-3.39, 4.33, 9.78], [-0.31, 5.26, 9.97], [1.94, 7.8, 10.03], [-1.04, 2.17, 10.27], [1.13, 7.34, 11.63], [2.23, 5.22, 11.96], [-0.66, 7.81, 11.9], [-0.8, 4.35, 12.22], [-0.59, 1.74, 13.53], [-2.83, 2.6, 13.83], [-0.44, 5.2, 13.83], [-3.87, 4.76, 14.13], [-1.26, 4.76, 15.45], [-0.66, 7.8, 15.75], [2.17, 5.2, 15.75], [1.58, 6.95, 16.06], [-3.42, 4.35, 17.37], [-0.44, 5.2, 17.67], [-2.83, 2.6, 17.67], [-1.04, 2.16, 17.98], [1.13, 7.36, 19.29], [2.17, 5.2, 19.6], [-0.66, 7.8, 19.6], [-0.81, 4.35, 19.9], [-0.55, 1.77, 21.22], [-2.78, 2.58, 21.53], [-0.44, 5.21, 21.5], [-3.92, 4.67, 21.88], [-1.26, 4.73, 23.1], [-0.68, 7.9, 23.37], [2.12, 5.17, 23.43], [1.45, 6.9, 23.74], [-3.26, 4.35, 25.14], [-0.52, 5.32, 25.37], [-2.62, 2.63, 25.11], [-0.96, 2.18, 25.5], [-0.41, 4.27, 52.75], [0.18, 2.07, 52.38], [1.79, 3.82, 50.45], [-0.44, 4.24, 48.67], [0.15, 2.04, 47.96], [-0.42, 4.26, 46.16], [0.17, 2.07, 45.44], [1.77, 3.8, 43.64], [-0.44, 4.23, 41.84], [0.15, 2.04, 41.11], [-0.42, 4.26, 39.31], [0.17, 2.07, 38.6], [1.77, 3.8, 36.79], [-0.44, 4.23, 34.99], [0.15, 2.04, 34.27], [-0.42, 4.26, 32.47], [0.19, 2.06, 31.75], [1.71, 3.73, 29.9], [-0.66, 4.41, 28.16], [-0.32, 2.26, 27.36], [-3.24, 6.87, 52.75], [-2.65, 4.67, 52.38], [-1.04, 6.42, 50.45], [-3.27, 6.84, 48.67], [-2.68, 4.64, 47.96], [-3.25, 6.86, 46.16], [-2.66, 4.67, 45.44], [-1.06, 6.4, 43.64], [-3.27, 6.83, 41.84], [-2.68, 4.64, 41.11], [-3.25, 6.86, 39.31], [-2.66, 4.67, 38.6], [-1.06, 6.4, 36.79], [-3.27, 6.83, 34.99], [-2.68, 4.64, 34.27], [-3.25, 6.86, 32.47], [-2.66, 4.68, 31.75], [-1.07, 6.44, 30.03], [-3.63, 6.95, 27.63], [-2.94, 4.73, 27.24], [0.57, 8.17, 52.75], [1.16, 5.97, 52.38], [-2.02, 2.52, 50.45], [0.54, 8.14, 48.67], [1.13, 5.94, 47.96], [0.56, 8.16, 46.16], [1.15, 5.97, 45.44], [-2.04, 2.5, 43.64], [0.53, 8.13, 41.84], [1.13, 5.94, 41.11], [0.56, 8.16, 39.31], [1.15, 5.97, 38.6], [-2.04, 2.5, 36.79], [0.53, 8.13, 34.99], [1.13, 5.94, 34.27], [0.56, 8.16, 32.47], [1.15, 5.96, 31.76], [-2.01, 2.49, 30.0], [0.64, 8.04, 28.16], [1.21, 5.84, 27.81], [3.4, 5.57, 52.75], [-1.67, 8.58, 52.38], [-4.84, 5.12, 50.45], [3.37, 5.54, 48.67], [-1.7, 8.54, 47.96], [3.39, 5.56, 46.16], [-1.68, 8.57, 45.44], [-4.87, 5.1, 43.64], [3.36, 5.53, 41.84], [-1.7, 8.54, 41.11], [3.39, 5.56, 39.31], [-1.68, 8.57, 38.6], [-4.87, 5.1, 36.79], [3.36, 5.53, 34.99], [-1.7, 8.54, 34.27], [3.39, 5.56, 32.47], [-1.69, 8.58, 31.76], [-4.89, 5.05, 29.9], [3.39, 5.38, 28.21], [-1.58, 8.32, 27.5]], "largest_force_eV_per_A": 0.069}, "run_times": ["structure search with the learned potential PET-MAD and D3 (160 atoms): 232 s on 16 vCPUs (Intel Xeon).", "r²SCAN+rVV10 potentials and edges of a bulk crystal in our DFT code, 2 runs (5 to 8 atoms): 5 to 6 s each on 16 vCPUs (AMD EPYC).", "HSE06 band edges of a bulk crystal in our DFT code, 2 runs (5 to 8 atoms): 8 to 9 s each on 16 vCPUs (AMD EPYC, Intel Xeon).", "r²SCAN+rVV10 relaxation of a slab in our DFT code, 3 runs (80 to 160 atoms): 43 to 255 s each on 16 vCPUs (AMD EPYC, Intel Xeon).", "r²SCAN+rVV10 single point of a slab in our DFT code, 3 runs (80 to 160 atoms): 46 to 770 s each on 16 vCPUs (AMD EPYC, Intel Xeon)."]}